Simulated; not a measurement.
{"series": "S at the Σ5 (310)[001] symmetric tilt boundary of fcc metals", "what_changes": "the host", "about": "These values are gathered from the members' own records, and the series may have further members that aren't given here. A pair of members is compared in the methods that have both. The methods disagree on it if two put it in opposite orders, each by more than any stated margin, and it's otherwise too close to tell if one is within that margin. Signs are counted likewise. A percentage is null where the mean size is within the margin. Agreement between methods doesn't show that they're right.", "quantities": [{"quantity": "segregation energy, in eV: the guest's lowest form at the boundary less its lowest in the bulk, so negative where it's bound", "methods_and_checks": [{"for": ["Ni"], "about": "In our tests on 14 cases in metals, twice the area moved the lowest segregation energy by 0.04 eV on average (6% of the mean size, and at most 0.20 eV), and the change in the work of separation by 0.05 eV on average (5% of the mean size, and at most 0.39 eV). Harder searches on other potentials found a form over 0.05 eV lower, in the bulk or at the boundary, in none of 40 random cases, and on the faces in 1 of 40. This sort missed its lab check, of segregation energies in metals. Differences between guests' enthalpies in one metal were off by 0.43 eV, or 139% of their measured size. The median of three of our higher-energy boundaries stood for a polycrystal. Ours is the lowest site's energy at 0 K, while a measurement is made hot, and averages over many sites."}, {"for": ["Cu", "Rh", "Ag", "Ir", "Au"], "about": "r²SCAN relaxations, from a learned potential's search, with the other methods as single points on those structures, scaled to their own lattices. They're at 0 K, with one guest in a small periodic cell. In our tests on 14 cases in metals, twice the area moved the lowest segregation energy by 0.04 eV on average (6% of the mean size, and at most 0.20 eV), and the change in the work of separation by 0.05 eV on average (5% of the mean size, and at most 0.39 eV). Harder searches on other potentials found a form over 0.05 eV lower, in the bulk or at the boundary, in none of 40 random cases, and on the faces in 1 of 40. This sort missed its lab check, of segregation energies in metals. Differences between guests' enthalpies in one metal were off by 0.43 eV, or 139% of their measured size. The median of three of our higher-energy boundaries stood for a polycrystal. Ours is the lowest site's energy at 0 K, while a measurement is made hot, and averages over many sites."}], "members": [{"member": "Ni"}, {"member": "Cu", "r²SCAN": -1.03, "PBEsol": -0.93, "RPBE": -0.85}, {"member": "Rh", "r²SCAN": -1.84, "PBEsol": -1.9, "RPBE": -1.65}, {"member": "Ag", "r²SCAN": -0.56, "PBEsol": -0.59, "RPBE": -0.51}, {"member": "Ir", "r²SCAN": -2.06, "PBEsol": -2.04, "RPBE": -1.8}, {"member": "Au", "r²SCAN": -0.81, "PBEsol": -0.96, "RPBE": -0.72}]}, {"quantity": "change in the ideal work of separation, in eV for each guest, when the boundary is parted into two free faces, with the guest in its lowest form on or just under either face", "methods_and_checks": [{"for": ["Ni"], "about": "In our tests on 14 cases in metals, twice the area moved the lowest segregation energy by 0.04 eV on average (6% of the mean size, and at most 0.20 eV), and the change in the work of separation by 0.05 eV on average (5% of the mean size, and at most 0.39 eV). Harder searches on other potentials found a form over 0.05 eV lower, in the bulk or at the boundary, in none of 40 random cases, and on the faces in 1 of 40. This sort passed its lab check, of the sign of a guest's effect on cohesion in metals. Most of those measurements are loose, and the size of the change is unchecked."}, {"for": ["Cu", "Rh", "Ag", "Ir", "Au"], "about": "r²SCAN relaxations, from a learned potential's search, with the other methods as single points on those structures, scaled to their own lattices. They're at 0 K, with one guest in a small periodic cell. In our tests on 14 cases in metals, twice the area moved the lowest segregation energy by 0.04 eV on average (6% of the mean size, and at most 0.20 eV), and the change in the work of separation by 0.05 eV on average (5% of the mean size, and at most 0.39 eV). Harder searches on other potentials found a form over 0.05 eV lower, in the bulk or at the boundary, in none of 40 random cases, and on the faces in 1 of 40. This sort passed its lab check, of the sign of a guest's effect on cohesion in metals. Most of those measurements are loose, and the size of the change is unchecked."}], "members": [{"member": "Ni"}, {"member": "Cu", "r²SCAN": -1.69, "PBEsol": -1.55, "RPBE": -1.55}, {"member": "Rh", "r²SCAN": -2.19, "PBEsol": -2.1, "RPBE": -2.08}, {"member": "Ag", "r²SCAN": -0.88, "PBEsol": -0.92, "RPBE": -0.8}, {"member": "Ir", "r²SCAN": -3.56, "PBEsol": -3.37, "RPBE": -3.41}, {"member": "Au", "r²SCAN": -1.31, "PBEsol": -1.31, "RPBE": -1.15}]}]}